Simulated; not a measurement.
{"material": "P2₁/m MoTe₂(001) on R-3m B₆As(01-12)", "family": "metals on semiconductors and insulators", "design": {"substrate": "B6As", "film": "MoTe2 P2_1/m", "fit": 1}, "method": "One abrupt interface between two stoichiometric slabs in vacuum, at 0 K, with the film strained to the substrate. Indices are on the axes of each space group's standard setting. Each crystal was relaxed beforehand in r²SCAN+rVV10 in VASP. The learned potential PET-MAD ranked its faces and endings, and with D3 chose the arrangement, and but for magnetic metals and some other magnets set the film's thinning and inner displacements and each slab's far face, which DFT holds as they are. r²SCAN+rVV10 in our DFT code (PAW, 480 eV, dipole correction) relaxed up to 6 Å on each side of the interface, and the same atoms of each slab alone, for up to three pairs of endings. The values are those of the pair with the highest work of separation less the cost of its two cuts, which is the potential's less what the bare slabs gain in DFT. Band edges are those of the unstrained bulk crystals in HSE06, plus any spin–orbit shift from r²SCAN in VASP, lined up by the atoms' potentials in each slab's middle, and followed to the interface along any field there.", "check_against_measurements": {"summary": "The barriers were compared with published measurements on 249 pairs, whatever face was measured and with a pair's two barriers related by its measured gap, and were 0.45 eV off for electrons and 0.53 for holes (root mean square), with the largest misses on wide gaps. Their differences between two substrates under one metal beat predicting none, though for electrons only narrowly without the gaps of over 5 eV, but those between two metals on one substrate didn't: they were 0.44 eV off against 0.38, though 70% of those measured at 0.2 eV or more had the right sign. The works were compared with those of 62 pairs, mostly from liquid drops on ceramics or glass and then raised by 28% (the median by which the solid metals' calculated surface energies exceed their liquids' measured surface tensions), and were 0.76 J/m² too high on average, most of all on nitrides, SiC and diamond, and their differences were worse than predicting none (1.04 against 0.54 J/m²). The dipole is unchecked. Where two metals' barriers were calculated to differ by 0.65 eV or more, the measured difference was typically a third of that, so a ranking of metals is the calculation's, and may not hold in real contacts. The 25 electron barriers that were calculated at 0.6 eV or less, with 1.5 eV or more for holes, were 0.5 eV too low on average. About a fifth of the library was added after this comparison: most of its magnets, ordered alloys and semimetals, every crystal of over 24 atoms, and those with Pr, Nd or a noble gas. Eleven electron barriers with those metals, seven of them Cr's, were then 0.77 eV off, or 0.43 without Cr on BN, which was 2.2 eV too low. Three more were stopped unfinished.", "properties": {"electron barrier": {"bar": "missed, with an error in a change of substrate of 0.63 eV, against a bar of 0.40 and 1.31 for predicting no change", "least_change_taken_as_resolved": "0.65 eV"}, "hole barrier": {"bar": "missed, with an error in a change of substrate of 0.80 eV, against a bar of 0.40 and 1.71 for predicting no change", "least_change_taken_as_resolved": "0.8 eV"}}, "failed": {"a barrier's change between two metals on one substrate": "an error of 0.44 eV, against a bar of 0.40 and 0.38 for predicting no change", "work of separation": "an error in a change of 1.04 J/m², against a bar of 0.45 and 0.54 for predicting no change"}}, "known_limit": "Against measurements of liquid metals on crystals with a gap, this method's works of separation did worse than predicting no change. They are those of ideal, clean faces, and can be many times the measured ones, above all on diamond, SiC and nitrides.", "warnings": ["Nothing tests how far the two crystals would react in time, or whether this interface could be grown. Other faces, endings or oxygen contents can give very different values."], "caution": "Some of these results are doubtful; see the notes after them.", "substrate": {"formula": "B6As", "space_group": "R-3m", "lattice_lengths_A": [6.13, 6.13, 11.879], "face": "(01-12)", "cells_in_the_ending": 1, "outer_planes_before_relaxing": "B₃, As at 0.6 Å, B₃ at 1.1 Å, B₃ at 1.7 Å", "on_the_relaxed_bare_face": "each element's outermost atom lies at a depth of 0.0 Å for B and 0.2 Å for As", "hse06_gap_eV": 3.39, "r2scan_rvv10_gap_without_spin_orbit_coupling_eV": 2.84, "spin_orbit_coupling_included": true, "bare_ionisation_energy_eV": 6.6, "bare_electron_affinity_eV": 3.21}, "film": {"formula": "MoTe2", "space_group": "P2_1/m", "lattice_lengths_A": [6.331, 3.497, 14.167], "face": "(001)", "cells_in_the_ending": 1, "outer_planes_before_relaxing": "Te, Te at 0.6 Å, Mo₂ at 2.1 Å", "on_the_relaxed_bare_face": "each element's outermost atom lies at a depth of 0.0 Å for Te and 1.9 Å for Mo", "note": "The lattice lengths are the unstrained crystal's, and the bare levels the strained film's.", "bare_work_function_eV": 4.83}, "fit": "3 cells of MoTe₂(001) on 2 of B₆As(01-12), with [100] along [2-1-10], in 65.1 Å² and 176 atoms; the film is strained by +1.2% and −3.2% in the plane and +1.7% along its normal", "values": {"electron_barrier_eV": 1.12, "hole_barrier_eV": 2.27, "work_of_separation_J_per_m2": 0.55, "shortest_distance_across_A": 2.29, "interface_dipole_eV": 0.5}, "standard_errors": {"interface_dipole_eV": 0.01}, "definitions": {"electron_barrier_eV": "The substrate's conduction edge less the Fermi level.", "hole_barrier_eV": "The Fermi level less the substrate's valence edge.", "work_of_separation_J_per_m2": "The energy to part the interface into two relaxed slabs, with the film still strained.", "shortest_distance_across_A": "The shortest distance between an atom of the substrate and one of the film.", "interface_dipole_eV": "How far joining raises the film's levels against the substrate's, from where a common vacuum level puts them.", "standard_errors": "Rough allowances for tied endings, a field in a slab, charge in r²SCAN's bands or a semimetal's gap on the k-mesh. They aren't statistical, and leave out the method's own error."}, "search": ["the learned potential PET-MAD, with D3's dispersion, relaxed 32 placings of 2 pairs of endings, and has a work of separation of 1.00 J/m² for this one", "B₆As ends, before relaxing and in one cell of its face, in B₃, As at 0.6 Å, B₃ at 1.1 Å, B₃ at 1.7 Å", "MoTe₂ ends, before relaxing and in one cell of its face, in Te, Te at 0.6 Å, Mo₂ at 2.1 Å"], "other_endings": ["in the same DFT with MoTe₂ ending in another arrangement of the same planes, which ranks 0.00 J/m² behind: electron barrier 1.12 eV, hole barrier 2.27 eV, dipole +0.48 eV and work of separation 0.55 J/m², with a bare work function of 4.81 eV for MoTe₂ and Te–B nearest across (its joined cell's furthest atom, of Te, moved 0.78 Å)", "another pair of endings ties with the first, in this ranking or in the potential's alone, so its values could have come first"], "bonding": "shortest distance across 2.29 Å (Te–B, the film's atom first); contacts within 1.17 times their covalent radii and 0.7 Å of both atoms' shortest: Te–B 7.7 per nm² at 2.29–2.54 Å, Te–As 1.5 per nm² at 2.93 Å", "structure": {"cell_A": [[0.0, 6.13, 0.0], [-10.622, 0.0, 0.0], [0.0, 0.0, 44.8]], "symbols": "B B B As B B B B B B As B B B B B B As B B B B B B As B B B B B B As B B B B B B As B B B B B B As B B B B B B As B B B B B B As B B B B B B As B B B B B B As B B B B B B As B B B B B B As B B B B B B As B B B B B B As B B B B B B As B B B B B B As B B B B B B As B B B B B B As B B B B B B As B B B Te Te Mo Mo Te Te Te Te Mo Mo Te Te Te Te Mo Mo Te Te Te Te Mo Mo Te Te Te Te Mo Mo Te Te Te Te Mo Mo Te Te", "substrate_atoms": 140, "positions_from_the_learned_potential_A": [[-1.63, 3.07, 6.72], [-0.24, 2.26, 6.83], [-0.24, 3.87, 6.83], [-2.77, 6.13, 6.89], [-1.69, 1.59, 7.58], [-1.69, 4.54, 7.58], [-4.4, 3.07, 7.9], [-2.68, 3.07, 8.08], [-0.1, 4.5, 8.4], [-0.1, 1.63, 8.39], [-4.34, 0.0, 8.74], [-1.58, 4.02, 9.31], [-1.58, 2.11, 9.3], [-0.08, 3.07, 9.39], [-3.45, 0.0, 10.51], [-1.96, 5.18, 10.58], [-1.96, 0.95, 10.58], [-4.42, 3.06, 11.13], [-3.43, 4.75, 11.54], [-3.43, 1.38, 11.54], [-0.87, 0.0, 11.8], [-4.43, 0.0, 12.04], [-1.87, 1.38, 12.29], [-1.87, 4.75, 12.29], [-0.88, 3.06, 12.71], [-3.33, 0.95, 13.27], [-3.33, 5.18, 13.27], [-1.83, 0.0, 13.33], [-5.24, 3.06, 14.46], [-3.74, 2.12, 14.53], [-3.74, 4.01, 14.53], [-0.87, 0.0, 15.08], [-5.2, 1.68, 15.5], [-5.2, 4.45, 15.5], [-2.64, 3.06, 15.76], [-0.89, 3.06, 16.0], [-3.64, 4.45, 16.25], [-3.64, 1.68, 16.25], [-2.66, 0.0, 16.67], [-5.11, 4.01, 17.22], [-5.11, 2.12, 17.22], [-3.6, 3.06, 17.29], [-1.7, 0.0, 18.42], [-0.2, 5.18, 18.49], [-0.2, 0.95, 18.49], [-2.65, 3.06, 19.04], [-1.66, 4.75, 19.46], [-1.66, 1.38, 19.46], [-4.41, 0.0, 19.71], [-2.66, 0.0, 19.96], [-0.1, 1.38, 20.21], [-0.1, 4.75, 20.21], [-4.42, 3.06, 20.63], [-1.55, 0.96, 21.19], [-1.58, 5.19, 21.18], [-0.07, 6.12, 21.23], [-3.45, 3.05, 22.38], [-1.93, 2.15, 22.46], [-1.98, 4.04, 22.45], [-4.42, 0.01, 22.98], [-3.36, 1.65, 23.43], [-3.48, 4.45, 23.4], [-0.86, 3.16, 23.7], [-4.42, 3.0, 23.88], [-1.92, 4.56, 24.15], [-1.77, 1.73, 24.18], [-0.81, 0.01, 24.68], [-3.4, 3.93, 25.07], [-3.21, 2.23, 25.07], [-1.8, 3.24, 25.23], [-6.94, 3.07, 6.72], [-5.55, 2.26, 6.83], [-5.55, 3.87, 6.83], [-8.08, 6.13, 6.89], [-7.0, 1.59, 7.58], [-7.0, 4.54, 7.58], [-9.71, 3.07, 7.9], [-7.99, 3.07, 8.08], [-5.41, 4.5, 8.4], [-5.41, 1.63, 8.39], [-9.65, 0.0, 8.74], [-6.89, 4.02, 9.31], [-6.89, 2.11, 9.3], [-5.39, 3.07, 9.39], [-8.76, 0.0, 10.51], [-7.27, 5.18, 10.58], [-7.27, 0.95, 10.58], [-9.73, 3.06, 11.13], [-8.74, 4.75, 11.54], [-8.74, 1.38, 11.54], [-6.18, 0.0, 11.8], [-9.74, 0.0, 12.04], [-7.18, 1.38, 12.29], [-7.18, 4.75, 12.29], [-6.19, 3.06, 12.71], [-8.64, 0.95, 13.27], [-8.64, 5.18, 13.27], [-7.14, 0.0, 13.33], [-10.55, 3.06, 14.46], [-9.05, 2.12, 14.53], [-9.05, 4.01, 14.53], [-6.19, 0.0, 15.08], [-10.51, 1.68, 15.5], [-10.51, 4.45, 15.5], [-7.95, 3.06, 15.76], [-6.2, 3.06, 16.0], [-8.95, 4.45, 16.25], [-8.95, 1.68, 16.25], [-7.97, 0.0, 16.67], [-10.42, 4.01, 17.22], [-10.42, 2.12, 17.22], [-8.91, 3.06, 17.29], [-7.01, 0.0, 18.42], [-5.51, 5.18, 18.49], [-5.51, 0.95, 18.49], [-7.96, 3.06, 19.04], [-6.97, 4.75, 19.46], [-6.97, 1.38, 19.46], [-9.72, 0.0, 19.71], [-7.97, 0.0, 19.96], [-5.41, 1.38, 20.21], [-5.41, 4.75, 20.21], [-9.74, 3.07, 20.61], [-6.89, 0.94, 21.16], [-6.86, 5.17, 21.19], [-5.38, 0.01, 21.23], [-8.77, 3.09, 22.36], [-7.3, 2.09, 22.39], [-7.25, 3.98, 22.45], [-9.75, 6.1, 22.98], [-8.8, 1.67, 23.32], [-8.68, 4.47, 23.44], [-6.17, 2.94, 23.65], [-9.74, 3.12, 23.87], [-7.09, 4.36, 24.18], [-7.23, 1.53, 24.04], [-6.13, 6.06, 24.65], [-8.49, 3.87, 25.12], [-8.7, 2.17, 24.96], [-7.11, 2.84, 25.12], [-6.44, 3.83, 38.08], [-8.21, 0.78, 37.53], [-8.21, 3.21, 36.12], [-6.45, 5.43, 35.91], [-6.45, 1.71, 34.52], [-8.22, 4.81, 33.95], [-8.19, 2.28, 31.02], [-6.47, 5.43, 30.57], [-6.44, 3.07, 29.13], [-8.1, 0.75, 28.8], [-8.22, 4.5, 27.4], [-6.4, 1.64, 26.95], [-9.98, 3.83, 38.08], [-1.13, 0.78, 37.53], [-1.13, 3.21, 36.12], [-9.99, 5.43, 35.91], [-9.99, 1.71, 34.52], [-1.14, 4.81, 33.95], [-1.09, 2.34, 30.78], [-9.93, 5.36, 30.37], [-9.75, 2.94, 28.95], [-0.91, 0.69, 28.7], [-1.12, 4.11, 27.44], [-9.76, 1.34, 26.8], [-2.9, 3.83, 38.08], [-4.67, 0.78, 37.53], [-4.67, 3.21, 36.12], [-2.91, 5.43, 35.91], [-2.91, 1.71, 34.52], [-4.68, 4.81, 33.95], [-4.69, 2.31, 31.05], [-2.88, 5.42, 30.24], [-3.1, 2.89, 29.0], [-4.91, 0.71, 28.88], [-4.56, 4.44, 27.3], [-3.02, 1.13, 27.02]], "relaxed_positions_A": [[-1.63, 3.07, 6.72], [-0.24, 2.26, 6.83], [-0.24, 3.87, 6.83], [-2.77, 6.13, 6.89], [-1.69, 1.59, 7.58], [-1.69, 4.54, 7.58], [-4.4, 3.07, 7.9], [-2.68, 3.07, 8.08], [-0.1, 4.5, 8.4], [-0.1, 1.63, 8.39], [-4.34, 0.0, 8.74], [-1.58, 4.02, 9.31], [-1.58, 2.11, 9.3], [-0.08, 3.07, 9.39], [-3.45, 0.0, 10.51], [-1.96, 5.18, 10.58], [-1.96, 0.95, 10.58], [-4.42, 3.06, 11.13], [-3.43, 4.75, 11.54], [-3.43, 1.38, 11.54], [-0.87, 0.0, 11.8], [-4.43, 0.0, 12.04], [-1.87, 1.38, 12.29], [-1.87, 4.75, 12.29], [-0.88, 3.06, 12.71], [-3.33, 0.95, 13.27], [-3.33, 5.18, 13.27], [-1.83, 0.0, 13.33], [-5.24, 3.06, 14.46], [-3.74, 2.12, 14.53], [-3.74, 4.01, 14.53], [-0.87, 0.0, 15.08], [-5.2, 1.68, 15.5], [-5.2, 4.45, 15.5], [-2.64, 3.06, 15.76], [-0.89, 3.06, 16.0], [-3.64, 4.45, 16.25], [-3.64, 1.68, 16.25], [-2.66, 0.0, 16.67], [-5.11, 4.01, 17.22], [-5.11, 2.12, 17.22], [-3.6, 3.06, 17.29], [-1.7, 0.0, 18.42], [-0.2, 5.18, 18.49], [-0.2, 0.95, 18.49], [-2.65, 3.06, 19.04], [-1.66, 4.75, 19.46], [-1.66, 1.38, 19.46], [-4.41, 0.0, 19.71], [-2.66, 0.0, 19.96], [-0.1, 1.38, 20.21], [-0.1, 4.75, 20.21], [-4.42, 3.06, 20.63], [-1.55, 0.96, 21.19], [-1.58, 5.19, 21.18], [-0.07, 6.12, 21.24], [-3.46, 3.05, 22.38], [-1.94, 2.13, 22.48], [-1.99, 4.04, 22.45], [-4.44, 0.0, 23.0], [-3.38, 1.65, 23.44], [-3.47, 4.45, 23.39], [-0.87, 3.15, 23.71], [-4.43, 3.02, 23.89], [-1.92, 4.54, 24.15], [-1.79, 1.72, 24.21], [-0.82, 0.01, 24.72], [-3.38, 3.95, 25.06], [-3.24, 2.25, 25.08], [-1.83, 3.22, 25.23], [-6.94, 3.07, 6.72], [-5.55, 2.26, 6.83], [-5.55, 3.87, 6.83], [-8.08, 6.13, 6.89], [-7.0, 1.59, 7.58], [-7.0, 4.54, 7.58], [-9.71, 3.07, 7.9], [-7.99, 3.07, 8.08], [-5.41, 4.5, 8.4], [-5.41, 1.63, 8.39], [-9.65, 0.0, 8.74], [-6.89, 4.02, 9.31], [-6.89, 2.11, 9.3], [-5.39, 3.07, 9.39], [-8.76, 0.0, 10.51], [-7.27, 5.18, 10.58], [-7.27, 0.95, 10.58], [-9.73, 3.06, 11.13], [-8.74, 4.75, 11.54], [-8.74, 1.38, 11.54], [-6.18, 0.0, 11.8], [-9.74, 0.0, 12.04], [-7.18, 1.38, 12.29], [-7.18, 4.75, 12.29], [-6.19, 3.06, 12.71], [-8.64, 0.95, 13.27], [-8.64, 5.18, 13.27], [-7.14, 0.0, 13.33], [-10.55, 3.06, 14.46], [-9.05, 2.12, 14.53], [-9.05, 4.01, 14.53], [-6.19, 0.0, 15.08], [-10.51, 1.68, 15.5], [-10.51, 4.45, 15.5], [-7.95, 3.06, 15.76], [-6.2, 3.06, 16.0], [-8.95, 4.45, 16.25], [-8.95, 1.68, 16.25], [-7.97, 0.0, 16.67], [-10.42, 4.01, 17.22], [-10.42, 2.12, 17.22], [-8.91, 3.06, 17.29], [-7.01, 0.0, 18.42], [-5.51, 5.18, 18.49], [-5.51, 0.95, 18.49], [-7.96, 3.06, 19.04], [-6.97, 4.75, 19.46], [-6.97, 1.38, 19.46], [-9.72, 0.0, 19.71], [-7.97, 0.0, 19.96], [-5.41, 1.38, 20.21], [-5.41, 4.75, 20.21], [-9.74, 3.07, 20.63], [-6.89, 0.94, 21.17], [-6.86, 5.17, 21.19], [-5.38, 0.01, 21.24], [-8.78, 3.09, 22.38], [-7.31, 2.08, 22.43], [-7.26, 4.0, 22.48], [-9.78, 6.11, 23.01], [-8.8, 1.67, 23.36], [-8.7, 4.48, 23.46], [-6.18, 2.96, 23.68], [-9.75, 3.11, 23.89], [-7.11, 4.38, 24.22], [-7.23, 1.53, 24.09], [-6.12, 6.07, 24.7], [-8.53, 3.88, 25.14], [-8.71, 2.18, 25.0], [-7.14, 2.86, 25.16], [-6.48, 4.26, 38.24], [-8.26, 1.22, 37.69], [-8.26, 3.64, 36.28], [-6.49, 5.86, 36.07], [-6.49, 2.15, 34.68], [-8.26, 5.24, 34.11], [-8.25, 2.32, 31.13], [-6.52, 5.43, 30.61], [-6.52, 3.03, 29.23], [-8.21, 0.78, 28.9], [-8.27, 4.52, 27.51], [-6.45, 1.62, 27.07], [-10.02, 4.26, 38.24], [-1.18, 1.22, 37.69], [-1.17, 3.64, 36.28], [-10.03, 5.86, 36.07], [-10.03, 2.15, 34.68], [-1.18, 5.24, 34.11], [-1.14, 2.37, 30.89], [-9.99, 5.36, 30.45], [-9.82, 2.94, 29.04], [-0.97, 0.68, 28.82], [-1.15, 4.18, 27.48], [-9.84, 1.37, 26.87], [-2.94, 4.26, 38.24], [-4.72, 1.22, 37.69], [-4.72, 3.64, 36.28], [-2.95, 5.86, 36.07], [-2.95, 2.15, 34.68], [-4.72, 5.24, 34.11], [-4.73, 2.37, 31.12], [-2.9, 5.45, 30.33], [-3.09, 2.93, 29.06], [-4.9, 0.72, 28.98], [-4.65, 4.44, 27.41], [-3.06, 1.17, 27.1]], "largest_force_eV_per_A": 0.05}, "notes_on_the_results": {"warnings": ["MoTe₂ has few states at its Fermi level, which its faces, strain or doping can therefore move, and it's calculated without spin–orbit coupling."]}, "run_times": ["structure search with the learned potential PET-MAD and D3 (176 atoms): 308 s on 16 vCPUs (Intel Xeon).", "r²SCAN+rVV10 potentials and edges of a bulk crystal in our DFT code (14 atoms): 6 s on 16 vCPUs (AMD EPYC).", "HSE06 band edges of a bulk crystal in our DFT code (14 atoms): 7 s on 16 vCPUs (AMD EPYC).", "r²SCAN+rVV10 relaxation of a slab in our DFT code, 5 runs (36 to 176 atoms): 93 to 863 s each on 16 vCPUs (AMD EPYC, Intel Xeon).", "r²SCAN+rVV10 single point of a slab in our DFT code, 2 runs (176 atoms): 573 to 692 s each on 60 vCPUs (Intel Xeon).", "r²SCAN+rVV10 single point of a slab in our DFT code, 3 runs (36 to 140 atoms): 78 to 305 s each on 16 vCPUs (AMD EPYC, Intel Xeon)."]}